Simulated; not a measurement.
{"material": "P6₃/mmc La(0001) on Pnnm InS(010)", "family": "metals on semiconductors and insulators", "design": {"substrate": "InS", "film": "La", "fit": 1}, "method": "One abrupt interface between two stoichiometric slabs in vacuum, at 0 K, with the film strained to the substrate. Indices are on the axes of each space group's standard setting. Each crystal was relaxed beforehand in r²SCAN+rVV10 in VASP. The learned potential PET-MAD ranked its faces and endings, and with D3 chose the arrangement, and but for magnetic metals and some other magnets set the film's thinning and inner displacements and each slab's far face, which DFT holds as they are. r²SCAN+rVV10 in our DFT code (PAW, 480 eV, dipole correction) relaxed up to 6 Å on each side of the interface, and the same atoms of each slab alone, for up to three pairs of endings. The values are those of the pair with the highest work of separation less the cost of its two cuts, which is the potential's less what the bare slabs gain in DFT. Band edges are those of the unstrained bulk crystals in HSE06, plus any spin–orbit shift from r²SCAN in VASP, lined up by the atoms' potentials in each slab's middle, and followed to the interface along any field there.", "check_against_measurements": {"summary": "The barriers were compared with published measurements on 249 pairs, whatever face was measured and with a pair's two barriers related by its measured gap, and were 0.45 eV off for electrons and 0.53 for holes (root mean square), with the largest misses on wide gaps. Their differences between two substrates under one metal beat predicting none, though for electrons only narrowly without the gaps of over 5 eV, but those between two metals on one substrate didn't: they were 0.44 eV off against 0.38, though 70% of those measured at 0.2 eV or more had the right sign. The works were compared with those of 62 pairs, mostly from liquid drops on ceramics or glass and then raised by 28% (the median by which the solid metals' calculated surface energies exceed their liquids' measured surface tensions), and were 0.76 J/m² too high on average, most of all on nitrides, SiC and diamond, and their differences were worse than predicting none (1.04 against 0.54 J/m²). The dipole is unchecked. Where two metals' barriers were calculated to differ by 0.65 eV or more, the measured difference was typically a third of that, so a ranking of metals is the calculation's, and may not hold in real contacts. The 25 electron barriers that were calculated at 0.6 eV or less, with 1.5 eV or more for holes, were 0.5 eV too low on average. About a fifth of the library was added after this comparison: most of its magnets, ordered alloys and semimetals, every crystal of over 24 atoms, and those with Pr, Nd or a noble gas. Eleven electron barriers with those metals, seven of them Cr's, were then 0.77 eV off, or 0.43 without Cr on BN, which was 2.2 eV too low. Three more were stopped unfinished.", "properties": {"electron barrier": {"bar": "missed, with an error in a change of substrate of 0.63 eV, against a bar of 0.40 and 1.31 for predicting no change", "least_change_taken_as_resolved": "0.65 eV"}, "hole barrier": {"bar": "missed, with an error in a change of substrate of 0.80 eV, against a bar of 0.40 and 1.71 for predicting no change", "least_change_taken_as_resolved": "0.8 eV"}}, "failed": {"a barrier's change between two metals on one substrate": "an error of 0.44 eV, against a bar of 0.40 and 0.38 for predicting no change", "work of separation": "an error in a change of 1.04 J/m², against a bar of 0.45 and 0.54 for predicting no change"}}, "known_limit": "Against measurements of liquid metals on crystals with a gap, this method's works of separation did worse than predicting no change. They are those of ideal, clean faces, and can be many times the measured ones, above all on diamond, SiC and nitrides.", "warnings": ["Nothing tests how far the two crystals would react in time, or whether this interface could be grown. Other faces, endings or oxygen contents can give very different values."], "caution": "Some of these results are doubtful; see the notes after them.", "substrate": {"formula": "InS", "space_group": "Pnnm", "lattice_lengths_A": [4.488, 10.7, 3.954], "face": "(010)", "cells_in_the_ending": 1, "outer_planes_before_relaxing": "S, In at 0.4 Å, In at 2.9 Å", "on_the_relaxed_bare_face": "each element's outermost atom lies at a depth of 0.0 Å for S and 1.0 Å for In", "hse06_gap_eV": 1.89, "r2scan_rvv10_gap_without_spin_orbit_coupling_eV": 1.48, "spin_orbit_coupling_included": true, "bare_ionisation_energy_eV": 7.09, "bare_electron_affinity_eV": 5.2}, "film": {"formula": "La", "space_group": "P6_3/mmc", "lattice_lengths_A": [3.75, 3.75, 11.956], "face": "(0001)", "cells_in_the_ending": 1, "outer_planes_before_relaxing": "La, La at 3.0 Å", "note": "The lattice lengths are the unstrained crystal's, and the bare levels the strained film's.", "bare_work_function_eV": 3.38}, "fit": "12 cells of La(0001) on 8 of InS(010), with [5-1-40] along [201], in 142.0 Å² and 208 atoms; the film is strained by +0.7% and −3.6% in the plane and +1.8% along its normal", "values": {"electron_barrier_eV": 0.57, "hole_barrier_eV": 1.31, "work_of_separation_J_per_m2": 2.71, "shortest_distance_across_A": 2.73, "interface_dipole_eV": -2.4}, "standard_errors": {}, "definitions": {"electron_barrier_eV": "The substrate's conduction edge less the Fermi level.", "hole_barrier_eV": "The Fermi level less the substrate's valence edge.", "work_of_separation_J_per_m2": "The energy to part the interface into two relaxed slabs, with the film still strained.", "shortest_distance_across_A": "The shortest distance between an atom of the substrate and one of the film.", "interface_dipole_eV": "How far joining raises the film's levels against the substrate's, from where a common vacuum level puts them."}, "search": ["the learned potential PET-MAD, with D3's dispersion, relaxed 32 placings, and has a work of separation of 2.65 J/m² for this one", "InS ends, before relaxing and in one cell of its face, in S, In at 0.4 Å, In at 2.9 Å", "La ends, before relaxing and in one cell of its face, in La, La at 3.0 Å"], "other_endings": [], "bonding": "shortest distance across 2.73 Å (La–S, the film's atom first); contacts within 1.17 times their covalent radii and 0.7 Å of both atoms' shortest: La–S 19.7 per nm² at 2.73–3.11 Å, La–In 9.9 per nm² at 3.19–3.54 Å", "structure": {"cell_A": [[3.954, 8.975, 0.0], [-11.863, 8.975, 0.0], [0.0, 0.0, 50.4]], "symbols": "S In In S S In In S S In In S S In In S S In In S S In In S S In In S S In In S S In In S S In In S S In In S S In In S S In In S S In In S S In In S S In In S S In In S S In In S S In In S S In In S S In In S S In In S S In In S S In In S S In In S S In In S S In In S S In In S S In In S S In In S S In In S S In In S S In In S S In In S S In In S S In In S S In In S S In In S S In In S S In In S La La La La La La La La La La La La La La La La La La La La La La La La La La La La La La La La La La La La La La La La La La La La La La La La", "substrate_atoms": 160, "positions_from_the_learned_potential_A": [[-5.95, 10.81, 6.94], [-7.93, 9.76, 7.92], [-7.91, 12.9, 10.35], [-5.93, 11.3, 10.69], [-7.91, 9.06, 12.78], [-5.93, 10.66, 13.14], [-5.93, 11.78, 15.69], [-7.91, 13.38, 16.05], [-5.93, 11.13, 18.13], [-7.91, 9.54, 18.49], [-7.91, 12.9, 21.04], [-5.93, 11.3, 21.4], [-7.91, 9.06, 23.48], [-5.93, 10.66, 23.84], [-5.93, 11.78, 26.39], [-7.91, 13.38, 26.75], [-5.96, 11.14, 28.87], [-7.99, 9.52, 29.2], [-8.52, 13.27, 32.12], [-5.52, 13.05, 33.17], [-5.95, 15.3, 6.94], [-7.93, 14.25, 7.92], [-7.91, 17.39, 10.35], [-5.93, 15.79, 10.69], [-7.91, 13.55, 12.78], [-5.93, 15.15, 13.14], [-5.93, 16.27, 15.69], [-7.91, 17.87, 16.05], [-5.93, 15.62, 18.13], [-7.91, 14.02, 18.49], [-7.91, 17.39, 21.04], [-5.93, 15.79, 21.4], [-7.91, 13.55, 23.48], [-5.93, 15.15, 23.84], [-5.93, 16.27, 26.39], [-7.91, 17.87, 26.75], [-5.99, 15.63, 28.97], [-7.96, 13.88, 29.29], [-11.24, 9.27, 31.74], [-7.94, 7.18, 33.55], [-1.99, 6.33, 6.94], [-3.97, 5.27, 7.92], [-3.95, 8.41, 10.35], [-1.98, 6.82, 10.69], [-3.95, 4.57, 12.78], [-1.98, 6.17, 13.14], [-1.98, 7.29, 15.69], [-3.95, 8.89, 16.05], [-1.98, 6.65, 18.13], [-3.95, 5.05, 18.49], [-3.95, 8.42, 21.04], [-1.98, 6.82, 21.4], [-3.95, 4.57, 23.48], [-1.98, 6.17, 23.84], [-1.98, 7.29, 26.39], [-3.95, 8.89, 26.75], [-1.93, 6.7, 28.82], [-3.85, 4.95, 29.25], [-4.12, 8.21, 31.5], [-0.7, 6.3, 32.7], [-1.99, 10.81, 6.94], [-3.97, 9.76, 7.92], [-3.95, 12.9, 10.35], [-1.98, 11.3, 10.69], [-3.95, 9.06, 12.78], [-1.98, 10.66, 13.14], [-1.98, 11.78, 15.69], [-3.95, 13.38, 16.05], [-1.98, 11.13, 18.13], [-3.95, 9.54, 18.49], [-3.95, 12.9, 21.04], [-1.98, 11.3, 21.4], [-3.95, 9.06, 23.48], [-1.98, 10.66, 23.84], [-1.98, 11.78, 26.39], [-3.95, 13.38, 26.75], [-1.94, 11.1, 28.91], [-3.95, 9.52, 29.14], [-3.74, 12.5, 31.29], [-2.72, 10.33, 32.54], [-5.95, 6.33, 6.94], [-3.97, 14.25, 7.92], [-7.91, 8.41, 10.35], [-5.93, 6.82, 10.69], [-3.95, 13.55, 12.78], [-5.93, 6.17, 13.14], [-5.93, 7.29, 15.69], [-7.91, 8.89, 16.05], [-5.93, 6.65, 18.13], [-3.95, 14.02, 18.49], [-7.91, 8.42, 21.04], [-5.93, 6.82, 21.4], [-3.95, 13.55, 23.48], [-5.93, 6.17, 23.84], [-5.93, 7.29, 26.39], [-7.91, 8.89, 26.75], [-5.9, 6.62, 28.92], [-3.99, 14.14, 29.1], [-7.02, 8.75, 31.7], [-5.94, 4.68, 32.73], [-9.9, 10.81, 6.94], [-0.02, 0.79, 7.92], [0.0, 3.92, 10.35], [-9.89, 11.3, 10.69], [-0.0, 0.08, 12.78], [-9.89, 10.66, 13.14], [-9.89, 11.78, 15.69], [-0.0, 4.4, 16.05], [-9.89, 11.13, 18.13], [-0.0, 0.56, 18.49], [-0.0, 3.93, 21.04], [-9.89, 11.3, 21.4], [-0.0, 0.08, 23.48], [-9.89, 10.66, 23.84], [-9.89, 11.78, 26.39], [-0.0, 4.4, 26.75], [-9.88, 11.16, 28.85], [-0.12, 0.62, 29.13], [0.4, 4.04, 31.62], [-7.86, 10.6, 33.49], [1.96, 6.33, 6.94], [-0.02, 5.27, 7.92], [0.0, 8.41, 10.35], [1.98, 6.82, 10.69], [-0.0, 4.57, 12.78], [1.98, 6.17, 13.14], [1.98, 7.29, 15.69], [-0.0, 8.89, 16.05], [1.98, 6.65, 18.13], [-0.0, 5.05, 18.49], [-0.0, 8.42, 21.04], [1.98, 6.82, 21.4], [-0.0, 4.57, 23.48], [1.98, 6.17, 23.84], [1.98, 7.29, 26.39], [-0.0, 8.89, 26.75], [2.0, 6.64, 28.85], [-0.03, 5.08, 29.13], [0.4, 8.68, 31.91], [2.69, 7.47, 32.46], [-1.99, 1.84, 6.94], [-0.02, 9.76, 7.92], [-3.95, 3.92, 10.35], [-1.98, 2.33, 10.69], [-0.0, 9.06, 12.78], [-1.98, 1.68, 13.14], [-1.98, 2.8, 15.69], [-3.95, 4.4, 16.05], [-1.98, 2.16, 18.13], [-0.0, 9.54, 18.49], [-3.95, 3.93, 21.04], [-1.98, 2.33, 21.4], [-0.0, 9.06, 23.48], [-1.98, 1.68, 23.84], [-1.98, 2.8, 26.39], [-3.95, 4.4, 26.75], [-2.07, 2.22, 28.85], [0.02, 9.42, 29.21], [-3.29, 5.45, 32.04], [-1.33, 2.39, 32.93], [-1.36, 2.29, 43.46], [-2.28, 4.31, 40.66], [0.39, 3.61, 37.47], [-1.8, 4.45, 34.9], [2.26, 7.53, 43.46], [1.34, 9.55, 40.66], [-7.75, 17.82, 37.4], [2.14, 9.25, 34.8], [-9.93, 12.77, 43.46], [1.02, 5.81, 40.66], [-8.38, 14.62, 37.6], [1.47, 5.83, 34.5], [-10.26, 9.03, 43.46], [0.69, 2.07, 40.66], [-8.83, 10.67, 38.07], [-10.55, 11.18, 34.23], [-6.64, 14.26, 43.46], [-7.55, 16.28, 40.66], [-5.06, 15.36, 37.68], [-6.7, 15.68, 33.67], [-6.97, 10.52, 43.46], [-7.88, 12.54, 40.66], [-5.24, 11.74, 37.82], [-7.42, 12.7, 35.41], [-7.3, 6.78, 43.46], [-8.21, 8.8, 40.66], [-5.55, 8.12, 37.64], [-8.18, 8.81, 35.77], [-3.67, 12.02, 43.46], [-4.59, 14.03, 40.66], [-5.44, 4.34, 37.64], [-3.59, 13.73, 35.14], [-4.0, 8.28, 43.46], [-4.92, 10.29, 40.66], [-2.64, 9.93, 37.39], [-5.07, 10.41, 34.06], [-4.33, 4.54, 43.46], [-5.25, 6.55, 40.66], [-2.66, 6.05, 37.53], [-5.15, 6.84, 34.39], [-0.7, 9.77, 43.46], [-1.62, 11.79, 40.66], [0.77, 11.06, 37.41], [-0.33, 11.6, 33.42], [-1.03, 6.03, 43.46], [-1.95, 8.05, 40.66], [0.42, 7.52, 37.65], [-1.75, 8.26, 34.46]], "relaxed_positions_A": [[-5.95, 10.81, 6.94], [-7.93, 9.76, 7.92], [-7.91, 12.9, 10.35], [-5.93, 11.3, 10.69], [-7.91, 9.06, 12.78], [-5.93, 10.66, 13.14], [-5.93, 11.78, 15.69], [-7.91, 13.38, 16.05], [-5.93, 11.13, 18.13], [-7.91, 9.54, 18.49], [-7.91, 12.9, 21.04], [-5.93, 11.3, 21.4], [-7.91, 9.06, 23.48], [-5.93, 10.66, 23.84], [-5.93, 11.78, 26.39], [-7.91, 13.38, 26.75], [-5.94, 11.17, 28.87], [-7.96, 9.55, 29.19], [-8.52, 13.22, 32.14], [-5.53, 13.02, 33.11], [-5.95, 15.3, 6.94], [-7.93, 14.25, 7.92], [-7.91, 17.39, 10.35], [-5.93, 15.79, 10.69], [-7.91, 13.55, 12.78], [-5.93, 15.15, 13.14], [-5.93, 16.27, 15.69], [-7.91, 17.87, 16.05], [-5.93, 15.62, 18.13], [-7.91, 14.02, 18.49], [-7.91, 17.39, 21.04], [-5.93, 15.79, 21.4], [-7.91, 13.55, 23.48], [-5.93, 15.15, 23.84], [-5.93, 16.27, 26.39], [-7.91, 17.87, 26.75], [-6.01, 15.61, 28.93], [-7.97, 13.85, 29.29], [-11.27, 9.4, 31.78], [-7.95, 7.15, 33.47], [-1.99, 6.33, 6.94], [-3.97, 5.27, 7.92], [-3.95, 8.41, 10.35], [-1.98, 6.82, 10.69], [-3.95, 4.57, 12.78], [-1.98, 6.17, 13.14], [-1.98, 7.29, 15.69], [-3.95, 8.89, 16.05], [-1.98, 6.65, 18.13], [-3.95, 5.05, 18.49], [-3.95, 8.42, 21.04], [-1.98, 6.82, 21.4], [-3.95, 4.57, 23.48], [-1.98, 6.17, 23.84], [-1.98, 7.29, 26.39], [-3.95, 8.89, 26.75], [-1.95, 6.7, 28.83], [-3.86, 4.94, 29.27], [-4.11, 8.2, 31.55], [-0.68, 6.23, 32.71], [-1.99, 10.81, 6.94], [-3.97, 9.76, 7.92], [-3.95, 12.9, 10.35], [-1.98, 11.3, 10.69], [-3.95, 9.06, 12.78], [-1.98, 10.66, 13.14], [-1.98, 11.78, 15.69], [-3.95, 13.38, 16.05], [-1.98, 11.13, 18.13], [-3.95, 9.54, 18.49], [-3.95, 12.9, 21.04], [-1.98, 11.3, 21.4], [-3.95, 9.06, 23.48], [-1.98, 10.66, 23.84], [-1.98, 11.78, 26.39], [-3.95, 13.38, 26.75], [-1.93, 11.1, 28.89], [-3.95, 9.5, 29.15], [-3.67, 12.59, 31.32], [-2.78, 10.41, 32.5], [-5.95, 6.33, 6.94], [-3.97, 14.25, 7.92], [-7.91, 8.41, 10.35], [-5.93, 6.82, 10.69], [-3.95, 13.55, 12.78], [-5.93, 6.17, 13.14], [-5.93, 7.29, 15.69], [-7.91, 8.89, 16.05], [-5.93, 6.65, 18.13], [-3.95, 14.02, 18.49], [-7.91, 8.42, 21.04], [-5.93, 6.82, 21.4], [-3.95, 13.55, 23.48], [-5.93, 6.17, 23.84], [-5.93, 7.29, 26.39], [-7.91, 8.89, 26.75], [-5.91, 6.61, 28.89], [-4.0, 14.14, 29.1], [-7.0, 8.77, 31.7], [-5.94, 4.74, 32.83], [-9.9, 10.81, 6.94], [-0.02, 0.79, 7.92], [0.0, 3.92, 10.35], [-9.89, 11.3, 10.69], [0.0, 0.08, 12.78], [-9.89, 10.66, 13.14], [-9.89, 11.78, 15.69], [0.0, 4.4, 16.05], [-9.89, 11.13, 18.13], [0.0, 0.56, 18.49], [0.0, 3.93, 21.04], [-9.89, 11.3, 21.4], [0.0, 0.08, 23.48], [-9.89, 10.66, 23.84], [-9.89, 11.78, 26.39], [0.0, 4.4, 26.75], [-9.89, 11.16, 28.84], [-0.13, 0.53, 29.15], [0.44, 3.81, 31.56], [-7.91, 10.65, 33.42], [1.96, 6.33, 6.94], [-0.02, 5.27, 7.92], [0.0, 8.41, 10.35], [1.98, 6.82, 10.69], [0.0, 4.57, 12.78], [1.98, 6.17, 13.14], [1.98, 7.29, 15.69], [0.0, 8.89, 16.05], [1.98, 6.65, 18.13], [0.0, 5.05, 18.49], [0.0, 8.42, 21.04], [1.98, 6.82, 21.4], [0.0, 4.57, 23.48], [1.98, 6.17, 23.84], [1.98, 7.29, 26.39], [0.0, 8.89, 26.75], [2.0, 6.64, 28.85], [-0.03, 5.08, 29.16], [0.39, 8.63, 31.92], [2.66, 7.48, 32.49], [-1.99, 1.84, 6.94], [-0.02, 9.76, 7.92], [-3.95, 3.92, 10.35], [-1.98, 2.33, 10.69], [0.0, 9.06, 12.78], [-1.98, 1.68, 13.14], [-1.98, 2.8, 15.69], [-3.95, 4.4, 16.05], [-1.98, 2.16, 18.13], [0.0, 9.54, 18.49], [-3.95, 3.93, 21.04], [-1.98, 2.33, 21.4], [0.0, 9.06, 23.48], [-1.98, 1.68, 23.84], [-1.98, 2.8, 26.39], [-3.95, 4.4, 26.75], [-2.05, 2.2, 28.84], [0.02, 9.41, 29.21], [-3.26, 5.43, 32.06], [-1.39, 2.35, 32.91], [-1.05, 2.07, 43.57], [-1.97, 4.09, 40.77], [0.27, 3.65, 37.66], [-1.84, 4.41, 34.95], [2.57, 7.31, 43.57], [1.66, 9.32, 40.77], [-7.78, 17.8, 37.51], [2.08, 9.25, 34.85], [-9.62, 12.54, 43.57], [1.33, 5.58, 40.77], [-8.55, 14.48, 37.79], [1.44, 5.79, 34.55], [-9.95, 8.8, 43.57], [1.0, 1.84, 40.77], [-8.81, 10.55, 38.07], [-10.62, 11.13, 34.38], [-6.32, 14.04, 43.57], [-7.24, 16.05, 40.77], [-5.18, 15.55, 37.83], [-6.74, 15.74, 33.66], [-6.65, 10.3, 43.57], [-7.57, 12.31, 40.77], [-5.4, 11.88, 37.88], [-7.45, 12.78, 35.35], [-6.98, 6.56, 43.57], [-7.9, 8.57, 40.77], [-5.66, 8.14, 37.81], [-8.22, 8.84, 35.66], [-3.36, 11.79, 43.57], [-4.27, 13.81, 40.77], [-5.73, 4.38, 37.72], [-3.69, 13.72, 35.15], [-3.69, 8.05, 43.57], [-4.6, 10.07, 40.77], [-2.63, 9.9, 37.73], [-5.09, 10.39, 34.19], [-4.02, 4.31, 43.57], [-4.93, 6.33, 40.77], [-2.79, 6.1, 37.68], [-5.14, 6.94, 34.43], [-0.39, 9.55, 43.57], [-1.31, 11.56, 40.77], [0.77, 11.1, 37.61], [-0.37, 11.59, 33.44], [-0.72, 5.81, 43.57], [-1.64, 7.83, 40.77], [0.46, 7.45, 37.75], [-1.77, 8.25, 34.46]], "largest_force_eV_per_A": 0.068}, "notes_on_the_results": {"warnings": ["The joined cell has rearranged, moving an atom of S in InS by 2.5 Å and an atom of La in La by 1.4 Å, and another search could end elsewhere.", "The crystals have begun to react or mix, and the values include that. These atoms have lost at least half of their shortest bonds to their own crystal, and are bonded to the other: 1 S of InS (from In to La).", "Alone, the slab of InS has rearranged, moving an atom of In by 1.4 Å. Its bare levels are that slab's, and the work is measured against it."]}, "run_times": ["structure search with the learned potential PET-MAD and D3 (208 atoms): 652 s on 16 vCPUs (AMD EPYC).", "r²SCAN+rVV10 potentials and edges of a bulk crystal in our DFT code (8 atoms): 10 s on 16 vCPUs (Intel Xeon).", "HSE06 band edges of a bulk crystal in our DFT code (8 atoms): 8 s on 16 vCPUs (AMD EPYC).", "r²SCAN+rVV10 relaxation of a slab in our DFT code, 2 runs (160 to 208 atoms): 273 to 2,476 s each on 16 vCPUs (AMD EPYC).", "r²SCAN+rVV10 single point of a slab in our DFT code (208 atoms): 189 s on 60 vCPUs (Intel Xeon).", "r²SCAN+rVV10 single point of a slab in our DFT code (160 atoms): 329 s on 16 vCPUs (Intel Xeon).", "r²SCAN+rVV10 relaxation of a slab in our DFT code (48 atoms): 654 s on 16 vCPUs (AMD EPYC).", "r²SCAN+rVV10 single point of a slab in our DFT code (48 atoms): 216 s on 16 vCPUs (AMD EPYC)."]}